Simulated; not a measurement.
{"formula": "La5O4(TeO3)2Cl3", "space_group": "C2/m", "property": "orbital make-up of the electronic states", "method": {"name": "r²SCAN, with Löwdin's projections of the states", "program": "our DFT code", "known_error": "In our tests on 61 crystals, our DFT code and VASP agreed within 0.05 eV on a centre and 1 point on a share nine times in ten, but another choice of orbitals often changes a share by 10 to 60% of itself, and typically moves a centre by 0.1 eV, or by 0.3 for an early metal's d and 0.7 for a metal's p."}, "notes": ["Our DFT code projects the states on free atoms' orbitals, made orthogonal by Löwdin's method, and our own script averages over energy, so counts and shares are approximate.", "A shell's centre is the mean energy of the middle 80% of its filled states, over all its element's atoms, and its marks are the means around their 10% and 90% points. Its count includes its share of the bonds, so a formally empty shell has one too.", "What a shell has below the lowest energy that is counted, as in the 2s bands of N, O and F, is left out, so its count can be short.", "Energies are from the valence-band top, and states are counted down to −12 eV, or −17 for Te 5s. A shell may have gaps between its marks, so its centre is a mean and needn't be a level. Weight in a distant band can pull a mark far out, and the centre too.", "The shares of the highest filled and the lowest empty state are means over any states that are degenerate with them. Those within 0.3 eV can differ, since a flatter band nearby can outweigh that state.", "The rest of the states lies in shells that aren't named, such as most elements' outer s, or in no orbital, as between the atoms. Most metals' empty p shells aren't projected on, so their neighbours' counts and shares take in part of that weight.", "The d shell of La is wide enough to take in part of the neighbours' states, so its weight in the filled states can be too high.", "The f shell of La is empty in the free atom, so its count is mixed in from other states, and its weight in the filled states depends much on the projection.", "r²SCAN puts the empty f levels of La too low, so their share of the lowest empty states can be too high.", "These states are calculated without spin–orbit coupling, which would split Te 5p.", "The remaining notes are on the crystal's structure and ground state.", "The gap in r²SCAN is typically 20 to 30% too narrow, by our tests."], "values": {"filled_shells": {"La 5d": {"electrons_per_atom": 1.1, "centre_eV": -1.96, "lower_mark_eV": -4.0, "upper_mark_eV": -0.8}, "La 4f": {"electrons_per_atom": 0.2, "centre_eV": -1.05, "lower_mark_eV": -2.8, "upper_mark_eV": -0.2}, "Te 5s": {"electrons_per_atom": 1.3, "centre_eV": -8.08, "lower_mark_eV": -10.0, "upper_mark_eV": -1.1}, "Te 5p": {"electrons_per_atom": 1.9, "centre_eV": -4.12, "lower_mark_eV": -5.0, "upper_mark_eV": -1.3}, "Cl 3p": {"electrons_per_atom": 5.5, "centre_eV": -1.46, "lower_mark_eV": -2.4, "upper_mark_eV": -0.7}, "O 2p": {"electrons_per_atom": 4.8, "centre_eV": -1.79, "lower_mark_eV": -4.3, "upper_mark_eV": -0.4}}, "shares_within_0.3_eV_of_the_valence_band_top_percent": {"O 2p": 81, "Cl 3p": 7, "La 4f": 4, "La 5d": 3, "Te 5p": 1, "Te 5s": 1, "the rest": 4}, "shares_within_0.3_eV_of_the_conduction_band_bottom_percent": {"Te 5p": 50, "O 2p": 16, "La 5d": 11, "La 4f": 5, "Cl 3p": 1, "the rest": 17}, "shares_of_the_highest_filled_state_percent": {"O 2p": 88, "La 5d": 4, "La 4f": 4, "Cl 3p": 1, "the rest": 3}, "shares_of_the_lowest_empty_state_percent": {"Te 5p": 53, "O 2p": 15, "La 5d": 12, "La 4f": 3, "Cl 3p": 1, "the rest": 17}}, "structure": {"cell": {"a": 13.062, "b": 5.733, "c": 10.288, "beta": 91.55}, "sites": [["La", "2a", 0, 0, 0], ["La", "4i", 0.2925, 0, 0.1074], ["La", "4i", 0.3927, 0, 0.7646], ["Te", "4i", 0.0804, 0, 0.675], ["Cl", "2d", 0, 0.5, 0.5], ["Cl", "4i", 0.1647, 0, 0.3539], ["O", "4i", 0.2167, 0, 0.727], ["O", "8j", 0.0468, 0.2401, 0.7933], ["O", "8j", 0.147, 0.254, 0.058]], "relaxed_in": "r²SCAN", "starting_structure": "a guess, made by putting other elements into another crystal's structure, and relaxing or resizing it with learned potentials"}, "ground_state": {"method": "r²SCAN", "program": "our DFT code", "energy_above_hull_meV_per_atom": 0, "magnetic_order": "none"}, "run_times": {"this_property": ["Our DFT code, r²SCAN single point with density of states (20 atoms, 75 k-points, 726-point k-mesh for the density of states): 58 s on 16 vCPUs (AMD EPYC)."]}}